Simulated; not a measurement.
{"formula": "Y6Se3S2", "space_group": "C2/m", "property": "orbital make-up of the electronic states", "method": {"name": "r²SCAN, with Löwdin's projections of the states", "program": "our DFT code", "known_error": "In our tests on 61 crystals, our DFT code and VASP agreed within 0.05 eV on a centre and 1 point on a share nine times in ten, but another choice of orbitals often changes a share by 10 to 60% of itself, and typically moves a centre by 0.1 eV, or by 0.3 for an early metal's d and 0.7 for a metal's p."}, "notes": ["Our DFT code projects the states on free atoms' orbitals, made orthogonal by Löwdin's method, and our own script averages over energy, so counts and shares are approximate.", "A shell's centre is the mean energy of the middle 80% of its filled states, over all its element's atoms, and its marks are the means around their 10% and 90% points. Its count includes its share of the bonds, so a formally empty shell has one too.", "Energies are from the Fermi level, and states are counted down to −17 eV. A shell may have gaps between its marks, so its centre is a mean and needn't be a level. Weight in a distant band can pull a mark far out, and the centre too.", "Densities of states are of both spins, and are converged to about 5%, except beside narrow peaks and in dips. Those at the Fermi level are averaged over about 0.1 eV, so beside a steep edge they take in its tail.", "The rest of the states lies in shells that aren't named, such as most elements' outer s, or in no orbital, as between the atoms. Most metals' empty p shells aren't projected on, so their neighbours' counts and shares take in part of that weight.", "The d shell of Y is wide enough to take in part of the neighbours' states, so its weight in the filled states and at the Fermi level can be too high.", "These states are calculated without spin–orbit coupling, which would split Se 4p."], "structure": {"cell": {"a": 6.842, "b": 11.834, "c": 6.943, "beta": 109.18}, "sites": [["Y", "4i", 0.2391, 0, 0.7315], ["Y", "8j", 0.2446, 0.3312, 0.7294], ["Se", "2a", 0, 0, 0], ["Se", "4g", 0, 0.3327, 0], ["S", "4h", 0, 0.1661, 0.5]], "relaxed_in": "r²SCAN", "starting_structure": "a guess, made by putting other elements into another crystal's structure, and relaxing or resizing it with learned potentials"}, "values": {"filled_shells": {"Y 4d": {"electrons_per_atom": 2.2, "centre_eV": null, "lower_mark_eV": null, "upper_mark_eV": -0.4}, "Se 4p": {"electrons_per_atom": 4.6, "centre_eV": -5.04, "lower_mark_eV": -6.3, "upper_mark_eV": -4.2}, "S 3p": {"electrons_per_atom": 4.6, "centre_eV": -5.62, "lower_mark_eV": -6.5, "upper_mark_eV": -4.6}}, "states_at_the_fermi_level_per_eV_per_atom": 0.44, "mean_states_per_eV_per_atom_in_ranges_from_the_fermi_level": {"−1.5 to 0 eV": 0.4, "−0.3 to 0 eV": 0.37, "0 to 0.3 eV": 0.52, "0 to 1.5 eV": 0.64}, "shares_at_the_fermi_level_percent": {"Y 4d": 83, "Se 4p": 4, "S 3p": 3, "the rest": 10}, "states_at_the_fermi_level_per_eV_per_atom_of_its_element": {"Y 4d": 0.68, "Se 4p": 0.066, "S 3p": 0.065}}, "ground_state": {"method": "r²SCAN", "program": "our DFT code", "energy_above_hull_meV_per_atom": 7, "magnetic_order": "none"}, "notes_on_the_results": {"notes": ["Part of Y 4d lies far down, among the s bands, which pull its lower mark down to −10.1 eV, and can pull its centre too, which comes out at −3.25 eV, so neither is given as a value.", "Within 1.5 eV of the Fermi level the density of states, per eV and atom and averaged over about 0.1 eV, is highest (0.87) at the upper end of that range. Within 1.5 eV of the Fermi level it is lowest (0.26) at −1.20 eV."]}, "run_times": {"this_property": ["Our DFT code, r²SCAN single point with density of states (11 atoms, 6×6×6 k-mesh, 1,440-point k-mesh for the density of states): 38 s on 16 vCPUs (AMD EPYC)."]}}